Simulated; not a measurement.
{"series": "Pairs of O on a site of As with a defect on a site of Al in zinc-blende AlAs, at the charge 0", "what_changes": "the partner", "about": "These values are gathered from the members' own records, and the series may have further members that aren't given here. A pair of members is compared in the methods that have both. The methods disagree on it if two put it in opposite orders, each by more than any stated margin, and it's otherwise too close to tell if one is within that margin. Signs are counted likewise. A percentage is null where the mean size is within the margin. Agreement between methods doesn't show that they're right.", "quantities": [{"quantity": "the relaxation volume, in Å³", "methods_and_checks": ["Plane-wave PAW DFT, from supercells' stresses, with each method on its own lattice. Against measurements, and as a share of their mean size, HSE06 missed the volumes of 12 dopants in Si, Ge, GaAs and diamond by 20% on average, the pressure shifts of 16 levels in Si, Ge, GaAs and InP by 19%, and the traceless dipoles of 6 defects in Si and diamond by 26%, with every clear sign right. Most of those levels' shifts are largely the band's own. No other host was checked, and so no oxide or nitride."], "members": [{"member": "Be on a site of Al", "HSE06": -30.0, "DD-r²SCAN": -29.5, "r²SCAN": -29.6}, {"member": "Si on a site of Al", "HSE06": -27.2, "DD-r²SCAN": -26.4, "r²SCAN": -26.2}, {"member": "a vacancy of Al", "HSE06": -31.2, "DD-r²SCAN": -30.0, "r²SCAN": -30.4}], "agreement": {"margin": 0.7, "all methods": {"on_each_member's_sign": {"agree": 3, "disagree": 0}, "on_each_pair's_order": {"agree": 2, "disagree": 0, "too_close_to_tell": 1}}, "DD-r²SCAN against HSE06": {"on_each_member's_sign": {"agree": 3, "disagree": 0}, "on_each_pair's_order": {"agree": 2, "disagree": 0, "too_close_to_tell": 1}, "mean_difference": 0.833, "mean_absolute_difference_as_percent_of_the_mean_size": 2.8, "mean_absolute_difference_in_changes_between_members_as_percent_of_their_mean_size": 17.5}, "r²SCAN against HSE06": {"on_each_member's_sign": {"agree": 3, "disagree": 0}, "on_each_pair's_order": {"agree": 3, "disagree": 0}, "mean_difference": 0.733, "mean_absolute_difference_as_percent_of_the_mean_size": 2.5, "mean_absolute_difference_in_changes_between_members_as_percent_of_their_mean_size": 15.0}}}]}